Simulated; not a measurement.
{"formula": "Eu3Si2S8", "space_group": "R-3c", "property": "band gap", "method": {"name": "HSE06, without phonons or spin–orbit coupling", "program": "dft", "known_error": "In our tests HSE06 and r²SCAN disagreed on which magnets are half-metals, as on Co₂MnSi and Co₂FeSi, and we have no test of one spin's gap against measurement."}, "notes": ["HSE06 exaggerates a metal's splitting of the spins, and can make a half-metal of one that really has no such gap, or no moments.", "The calculation keeps the crystal's symmetry, so it could miss a gap that needs orbitals or charges to order, or atoms to pair.", "The remaining notes are on the crystal's structure and ground state.", "r²SCAN can make the volume of a compound of divalent Eu 5% too small.", "r²SCAN can choose the wrong magnetic order in a metal."], "caution": "The crystal's structure or ground state is in some doubt; see the notes after the results.", "structure": {"cell": {"a": 8.967, "c": 26.558}, "sites": [["Eu", "18e", 0.315, 0, 0.25], ["Si", "12c", 0, 0, 0.1584], ["S", "12c", 0, 0, 0.0785], ["S", "36f", 0.0304, 0.2353, 0.6862]], "relaxed_in": "r²SCAN", "starting_structure": "a guess, made by putting other elements into another crystal's structure, and relaxing or resizing it with learned potentials"}, "values": {"band_gap_eV": 0.0, "gap_of_one_spin_eV": 4.24}, "ground_state": {"method": "r²SCAN", "program": "dft", "energy_above_hull_meV_per_atom": 0, "band_gap_eV": 0.0, "magnetic_order": "ferromagnetic"}, "notes_on_the_results": {"notes": ["The bands touch, cross or nearly do, so any gap is under 0.05 eV.", "The band edges aren't followed once the gap has closed, so how far the bands overlap or have crossed is unknown.", "It is a half-metal in HSE06: the minority spin has a gap of 4.24 eV, with the Fermi level about 0.8 eV above the gap's lower edge.", "In r²SCAN it is a half-metal too.", "The remaining notes are on the crystal's structure and ground state.", "The crystal's relaxation began in space group C2/c with 26 atoms in the primitive cell, and ended within 0.03 Å of the higher symmetry of space group R-3c.", "r²SCAN puts europium's filled 4f states too high, which often closes a gap, and then makes its magnetic order unreliable. In that functional the crystal's electrons nearly fill whole bands, so the real one may well be a semiconductor."]}, "run_times": {"this_property": ["HSE06 single point with band energies, 2 runs (26 atoms, 3×3×3 k-mesh, bands at 15 k-points, spin-polarised): 3.7 to 4.0 min each on 32 vCPUs (Intel Xeon).", "PBEsol+U single point (26 atoms, 6 k-points, spin-polarised): 74 s on 4 vCPUs (Intel Xeon).", "PBEsol+U search for the lowest filling of the orbitals (26 atoms, 6 k-points, spin-polarised, light settings): 15 min on 4 vCPUs (Intel Xeon).", "PBEsol+U single point (26 atoms, 6 k-points, spin-polarised): 20 s on 4 vCPUs (Intel Xeon).", "Together these used 5.2 vCPU-hours."]}}